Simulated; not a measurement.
{"property": "nucleation of a metal on a surface: a small cluster, flat against heaped", "metal": "Au", "atoms": 2, "substrate": "Ru(0001)", "series": ["Au clusters on Ru(0001), by the number of atoms", "Clusters of 2 atoms on Ru(0001), by the metal", "Clusters of 2 Au atoms, by the substrate"], "slab": "The slab was cut from the bulk crystal, and its lowest 32 atoms are held. Its cell has 64 atoms.", "method": "Plane-wave PAW DFT, with a dipole correction, a 3×3 k-mesh and 0.15 eV of Gaussian smearing, from which the energies are extrapolated to none. r²SCAN+rVV10 (cutoff 450 eV) chose the structures. RPBE (420 eV) and PBEsol (420 eV) relaxed those again wherever they give a value, with no wider search. Each of these has its own lattice constant, with r²SCAN+rVV10's c/a. In the DFT code each final energy had a search for lower electronic states with collinear spins, which doesn't try every magnetic order. There is no spin–orbit, zero-point or thermal term, and no vibrations were calculated. The free atom is in each method's lowest state, which needn't be the real atom's.", "search": "The learned potentials PET-MAD-S v1.6.0 and PET-OMat-S v1.0.0 (with D3) relaxed 200 random, grown and altered starts, and any that split or came within 4.3 Å of its periodic image was dropped. r²SCAN+rVV10 at 450 eV on a 2×2 k-mesh shifted off Γ began to relax 10 of their low structures, and went on with 8, of which 5 had the full settings. A potential also chose some of the relaxations' steps, but every structure here ends on DFT's own forces (at most 0.06 eV/Å, or 0.08 in the other relaxed methods).", "definitions": "A cluster is heaped if an atom sits on top of others, or stands over 1.2 Å above one and clearly further from the slab, so an upright one counts. Any other is called flat, and can be tilted, puckered or even three-dimensional. Either may be a saddle. One under which a bond of the slab has parted counts apart, as reacted. Reactions, alloying and defects weren't searched for. But for their difference, the energies are of the lower of flat and heaped, and a positive binding is a gain.", "known_errors": "This method missed our own marks against measurements. In r²SCAN+rVV10, dimers' binding on metals had a median error of 47% (0.09 eV; always guessing the measured median gives 34%), too strong in 6 of 14, with the right sign in 10 of 11 changes over 0.1 eV. Lone atoms' binding, nearly all on metals, had a median error of 26% (0.53 eV; always guessing the measured median gives 15%), too strong in 21 of 26, with the right sign in 48 of 62 changes over 0.1 eV. Whether the flat cluster of six is the lower gave the observed wetting in 50 of 59 pairs, and wrongly said 'wets' in 9 and 'does not wet' in 0, while guessing that metals alone are wetted gets 50. No nitride, silica or passivated face was among these. A search of twice the effort from another seed, on 25 random pairs of this sort, ended over 0.1 eV lower for 8 of 129 structures and as much higher for 1 (by at most 1.2 eV, or 11% of that one's binding against free atoms). It found 6 forms that the first hadn't, and missed 3. With a denser mesh (and a metal one layer thicker) or a wider sheet, the binding per atom of 12 clusters of four against free atoms moved by at most 0.09 eV (2%). Heaped less flat moved by at most 0.11 eV (10% of its mean size), but for one case whose new search missed the lowest heap, by 2.0 eV.", "doubts": ["Some of these results are doubtful; see the notes after them."], "energies_eV": {"heaped less flat, for the whole cluster (positive if flat is lower)": {"r²SCAN+rVV10": 1.98, "RPBE": 1.32, "PBEsol": 1.89}, "binding per atom, against lone adatoms": {"r²SCAN+rVV10": 0.05, "RPBE": -0.01, "PBEsol": 0.06}, "binding of the last atom, against a lone adatom": {"r²SCAN+rVV10": 0.11, "RPBE": -0.01, "PBEsol": 0.13}, "energy per atom over the bulk metal": {"r²SCAN+rVV10": 0.01, "RPBE": -0.29, "PBEsol": -0.01}, "binding per atom, against free atoms": {"r²SCAN+rVV10": 3.81, "RPBE": 2.74, "PBEsol": 3.74}}, "agreement_on_the_sign": {"heaped less flat, for the whole cluster (positive if flat is lower)": "all 3 methods agree", "binding per atom, against lone adatoms": "too close to tell, as a value is within 0.04 eV of zero"}, "structures_in_r²SCAN+rVV10": {"surface_cell_ang": [[10.79, 0.0], [5.39, 9.34]], "flat": {"shape": "a line", "raised_atoms": 0, "distances_between_neighbours_ang": [2.81], "each_atom's_nearest_in_the_slab_ang": ["Ru 2.68, Ru 2.69, Ru 2.74", "Ru 2.68, Ru 2.69, Ru 2.74"], "heights_over_the_clean_slab's_highest_atom_but_H_ang": [2.19, 2.19], "largest_move_of_a_slab_atom_but_H_ang": 0.03, "bader_charge_e": -0.5, "atoms'_Hirshfeld_moments_muB": [0.0, 0.0], "moment_of_the_cell_muB": 0.0, "work_function_eV": 4.8, "binding_within_the_cluster_lifted_off_and_frozen_eV": 2.03, "binding_of_that_frozen_cluster_to_the_slab_eV": 5.58, "distance_to_its_periodic_image_ang": 8.0, "atoms_from_its_middle_ang": ["Au -0.70 -1.21 0.00", "Au 0.70 1.21 0.00"], "nearest_slab_atoms_ang": ["Ru 2.01 0.41 -2.20", "Ru 0.65 -1.95 -2.20", "Ru 0.63 2.78 -2.19", "Ru -2.09 -1.94 -2.19", "Ru -0.73 0.42 -2.20"]}, "heaped": {"shape": "a line", "raised_atoms": 1, "distances_between_neighbours_ang": [2.5], "each_atom's_nearest_in_the_slab_ang": ["Ru 4.83", "Ru 2.67, Ru 2.67, Ru 2.68"], "heights_over_the_clean_slab's_highest_atom_but_H_ang": [4.65, 2.16], "largest_move_of_a_slab_atom_but_H_ang": 0.04, "bader_charge_e": -0.39, "atoms'_Hirshfeld_moments_muB": [0.0, 0.0], "moment_of_the_cell_muB": 0.0, "work_function_eV": 5.44, "binding_within_the_cluster_lifted_off_and_frozen_eV": 2.46, "binding_of_that_frozen_cluster_to_the_slab_eV": 3.18, "distance_to_its_periodic_image_ang": 10.8, "atoms_from_its_middle_ang": ["Au 0.14 0.02 1.24", "Au -0.14 -0.02 -1.24"], "nearest_slab_atoms_ang": ["Ru 1.22 -0.82 -3.39", "Ru -0.16 1.57 -3.39", "Ru -1.54 -0.82 -3.39"]}}, "lone_adatom": {"binding_against_the_free_atom_eV": {"r²SCAN+rVV10": 3.75, "RPBE": 2.75, "PBEsol": 3.68}, "in_r²SCAN+rVV10": {"each_atom's_nearest_in_the_slab_ang": ["Ru 2.68, Ru 2.68, Ru 2.68"], "heights_over_the_clean_slab's_highest_atom_but_H_ang": [2.17], "largest_move_of_a_slab_atom_but_H_ang": 0.02, "bader_charge_e": -0.27, "atoms'_Hirshfeld_moments_muB": [0.0], "moment_of_the_cell_muB": 0.0, "work_function_eV": 4.89}}, "free_atom's_unpaired_electrons": {"r²SCAN+rVV10": 1.0, "RPBE": 1.0, "PBEsol": 1.0}, "bulk_metal_cohesive_energy_eV": {"r²SCAN+rVV10": 3.82, "RPBE": 2.46, "PBEsol": 3.73}, "clean_slab_in_r²SCAN+rVV10": {"work_function_eV": 5.15}, "notes_on_the_results": {"doubts": ["The program questioned the state or energy of the lone adatom in r²SCAN+rVV10 (unconfirmed_nonmagnetic_state) and the flat cluster in r²SCAN+rVV10 (unconfirmed_nonmagnetic_state)."]}, "run_times": ["search for a cluster's structures on the learned potential PET-MAD-S v1.6.0, 2 runs (65 to 66 atoms): 124 to 216 s each on 8 vCPUs (AMD EPYC).", "search for a cluster's structures on the learned potential PET-OMat-S v1.0.0, 2 runs (65 to 66 atoms): 62 to 143 s each on 8 vCPUs (AMD EPYC).", "r²SCAN+rVV10 points of a first look at a cluster (first steps chosen on PET-MAD-S v1.6.0, corrected to them), in the DFT code, 6 runs (65 to 66 atoms): 65 to 112 s each on 8 vCPUs (AMD EPYC, Intel Xeon).", "r²SCAN+rVV10 points of a first look at a cluster (first steps chosen on PET-OMat-S v1.0.0, corrected to them), in the DFT code, 6 runs (66 atoms): 64 to 113 s each on 8 vCPUs (AMD EPYC, Intel Xeon).", "r²SCAN+rVV10 points that relax a cluster (first steps chosen on PET-OMat-S v1.0.0, corrected to them), in the DFT code, 2 runs (66 atoms): 221 to 476 s each on 8 vCPUs (AMD EPYC, Intel Xeon).", "r²SCAN+rVV10 points that relax a cluster, with the search for lower states (first steps chosen on PET-OMat-S v1.0.0, corrected to them), in the DFT code, 4 runs (66 atoms): 971 to 1,555 s each on 16 vCPUs (AMD EPYC).", "r²SCAN+rVV10 points that relax a cluster, with the search for lower states (first steps chosen on PET-MAD-S v1.6.0, corrected to them), in the DFT code, 3 runs (65 to 66 atoms): 827 to 958 s each on 16 vCPUs (AMD EPYC).", "RPBE points that relax a cluster, with the search for lower states (first steps chosen on PET-OMat-S v1.0.0, corrected to them), in the DFT code, 2 runs (66 atoms): 236 to 490 s each on 16 vCPUs (AMD EPYC, Intel Xeon).", "PBEsol points that relax a cluster, with the search for lower states (first steps chosen on PET-OMat-S v1.0.0, corrected to them), in the DFT code, 2 runs (66 atoms): 235 to 313 s each on 16 vCPUs (AMD EPYC, Intel Xeon).", "r²SCAN+rVV10 single points of a cluster lifted off its slab, with the search for lower states, in the DFT code, 2 runs (2 atoms): 28 to 50 s each on 8 vCPUs (AMD EPYC, AMD EPYC 9755).", "r²SCAN+rVV10 relaxation of a bulk metal in the DFT code, 2 runs (1 to 2 atoms): 8 to 12 s each on 8 vCPUs (AMD EPYC).", "r²SCAN+rVV10 relaxation of a clean slab (64 atoms): 989 s on 16 vCPUs (AMD EPYC).", "test of whether clusters break a slab's bonds, on the learned potential PET-MAD-S v1.6.0 (68 atoms): 91 s on 4 vCPUs (AMD EPYC).", "test of whether clusters break a slab's bonds, on the learned potential PET-OMat-S v1.0.0 (68 atoms): 53 s on 4 vCPUs (AMD EPYC).", "RPBE relaxation of a bulk metal in the DFT code, 2 runs (1 to 2 atoms): 7 to 8 s each on 8 vCPUs (AMD EPYC).", "RPBE relaxation of a clean slab, 2 runs (64 atoms): 16 to 204 s each on 16 vCPUs (AMD EPYC).", "RPBE points that relax a cluster, with the search for lower states (first steps chosen on PET-MAD-S v1.6.0, corrected to them), in the DFT code (65 atoms): 182 s on 16 vCPUs (AMD EPYC).", "PBEsol relaxation of a bulk metal in the DFT code, 2 runs (1 to 2 atoms): 7 to 8 s each on 8 vCPUs (AMD EPYC).", "PBEsol relaxation of a clean slab, 2 runs (64 atoms): 16 to 181 s each on 16 vCPUs (AMD EPYC).", "PBEsol points that relax a cluster, with the search for lower states (first steps chosen on PET-MAD-S v1.6.0, corrected to them), in the DFT code (65 atoms): 154 s on 16 vCPUs (AMD EPYC).", "r²SCAN+rVV10 single point of a clean slab, with the search for lower states, in the DFT code (64 atoms): 909 s on 16 vCPUs (AMD EPYC).", "r²SCAN+rVV10 states of a free atom in the DFT code (1 atoms): 21 s on 8 vCPUs (AMD EPYC).", "RPBE single point of a clean slab, with the search for lower states, in the DFT code (64 atoms): 220 s on 16 vCPUs (AMD EPYC).", "RPBE states of a free atom in the DFT code (1 atoms): 9 s on 8 vCPUs (AMD EPYC).", "PBEsol single point of a clean slab, with the search for lower states, in the DFT code (64 atoms): 203 s on 16 vCPUs (AMD EPYC).", "PBEsol states of a free atom in the DFT code (1 atoms): 10 s on 8 vCPUs (AMD EPYC)."]}